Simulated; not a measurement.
{"series": "Thermal ALD on hexagonal MoSi₂(10-11) from MoBr4", "what_changes": "the co-reactant", "about": "These values are gathered from the members' own records, and the series may have further members that aren't given here. A pair of members is compared in the methods that have both. The methods disagree on it if two put it in opposite orders, each by more than any stated margin, and it's otherwise too close to tell if one is within that margin. Signs are counted likewise. A percentage is null where the mean size is within the margin. Agreement between methods doesn't show that they're right.", "quantities": [{"quantity": "the lowest temperature at which the film grows, limited or not, in K", "methods_and_checks": ["Our own mean-field simulations of thermal ALD on one face of the film, every 25 °C from 50 to 650 °C, with rate constants from plane-wave DFT: rev-vdW-DF2's structures and vibrations, and each functional's single points. The model has only the film's own surface and buries free carbon only where a quantity says so, so it can miss the decomposition that ends a real window. It assumes that by-products never return, so that an uphill cycle can run, that a dose of Si or B limits itself, and that just one layer of a compound film can react in a cycle, and mixes freely. It also assumes that H and a co-reactant's own species don't crowd the precursor's, though in DFT's layers they do. Many windows rest on that, so a note gives rev-vdW-DF2's value with shared crowding where it differs. Each cycle has its own list of steps, whose choice can change a carbon-bearing precursor's growth hundreds of times, and decide whether there is any. A full layer can jam, since a step's products need their whole size in it, which can give a false lack of growth. Growth can be very sensitive to those sizes: making one residue 7% smaller cut one cycle's a hundredfold, and giving fragments that differ only in H their own sizes, in place of one, moved some onsets by over 200 K, in several functionals alike. Growth counts as the film's where it's near its composition, the precursor doesn't go on depositing with its residues, and no one foreign solid stays favoured, with over one atom a nm² of its foreign elements on the face, through all the doses (in unlimited growth, the precursor's) of the last cycle, or of most of the last ones where they swing. One usually is after some dose, so a real film may be impure. Growth doesn't count as self-limited where a longer dose of the precursor, or of a co-reactant with Al or Zn, was found to raise the deposit steeply, to several layers. All four functionals put every checked deposition from a halide, a carbonyl or RuO4 too far uphill, by about half of its enthalpy's mean size, so a lack of growth, or etching, may be false even where they agree. This model missed our pass mark against published processes (70% of each outcome right, and temperatures within 50 K, better than guessing their median and 75% in order). So did an earlier version, whose cases guided its changes. It ran at its own doses, on flat faces, and is fitted to no case, but wasn't built blind to any. Growth counted, self-limited or not, at any temperature that the paper tried, unless one foreign solid stayed favoured. The figures are rev-vdW-DF2's. Its new cases are too few for a pass. Of 6 processes that grew the metal, it grew it in 3, but all of those are just old cases with one more dose. In 6 that grew an oxide or a nitride, it grew no metal, but nothing else either. For 7 precursors, its temperatures of decomposition were a mean 219 K from the published ones (42% of the absolute temperature; +162 K with its sign), or 120 K (23%; +40 K) if their carbon can become graphite, against 85 K for guessing their median. Many of the published ones are only upper bounds, and one is disputed. On the old cases, which are no test of the changes, it grew the metal in 19 of the 24 that did (RPBE in 4, and rev-vdW-DF2 in 2 if every adsorbate crowds every other), and wrongly in 3 of the 11 that didn't. It was off by 78 K (16%; +58 K) in 18 lowest reported temperatures of growth, against 47 K for guessing, and by 267 K (50%; +255 K) in 8 of decomposition, or 126 K (24%; +37 K) with graphite, against 86 K. Temperatures outside 50 to 650 °C count as those ends, and without graphite 9 of the 15 precursors didn't decompose below 650 °C. Most of the processes that grew the metal burn the ligands of Ru, Rh or Ir, and none confirms the model's growth from a chloride, or of a silicide or an aluminide. The model also missed our pass mark on published processes for Co, Cu, Ni, Pt, W and four nitrides, with no silicide or aluminide among them. They were listed beforehand, but the model was then changed after runs on closely related cycles, and a few weren't calculated. In rev-vdW-DF2 it grew the metal in 13 of 15 that did (7 if every adsorbate crowds every other, and 4 in RPBE), though two of those were only a Cu precursor's own decomposition. The count stayed at 13 until more of nitrogen's steps were added, which made it 14, but that came after these results had been seen, so the gain is no test. It grew the metal in just 2 of 12 more that had been set aside as poorer tests. It grew a conducting nitride in 2 of 10 that did, and only from 450 °C. Of 28 that gave an oxide, another nitride or nothing, it wrongly grew the conductor in 11 (4 with that crowding), and nothing in 14. With O₂ or O₃ as the only co-reactant, all 12 processes of Co, Cu, Ni and W really gave oxides, but it gave the metal in 7. It was off by a mean 122 K (23% of the absolute temperature; +89 K with its sign) in 11 lowest reported temperatures of growth, most of all on the nitrides, against 79 K for guessing their median. In 11 temperatures of decomposition, many only bounds and none on Cu or Ni, it was off by 264 K (51%; +264 K), or 135 K (26%; +84 K) with graphite, against 66 K. Those figures count as 650 °C the 2 that didn't grow below that, and the 7 that didn't decompose (1 with graphite)."], "members": [{"member": "Si2Cl6 and then H2", "note": "None up to 923 K in rev-vdW-DF2, r²SCAN+rVV10, optB88-vdW and RPBE. Any metal from the precursor by itself grows at this compound face's rates, though it would soon cover the face, so such growth may be false. MoBr3 leaves as fast as its vapour pressure in the model allows at 400 °C in r²SCAN+rVV10. That rate is an upper bound, and the pressure can be several powers of ten off, so any etching, onset or end of growth there is unsure. Up to 400 °C the film is etched as MoBr3 in only some functionals (400 °C in RPBE), so that may be their error. At 400 °C that gas's vapour pressure is about 1e-4 Pa in rev-vdW-DF2, 1e-5 Pa in r²SCAN+rVV10, 1e-4 Pa in optB88-vdW and 1e8 Pa in RPBE. Near or below the simulated amounts of Br*, DFT's layers rebuild the face or react, so their saturation is unsure, and a real face may go on reacting."}, {"member": "Si2H6", "note": "None up to 923 K in RPBE. With shared crowding, 573 K. The model keeps such atoms on top, for another dose to remove, so a real film may be less pure, or that solid. Any metal from the precursor by itself grows at this compound face's rates, though it would soon cover the face, so such growth may be false. MoBr3 leaves as fast as its vapour pressure in the model allows at 400 °C in r²SCAN+rVV10. That rate is an upper bound, and the pressure can be several powers of ten off, so any etching, onset or end of growth there is unsure. At 75 °C in optB88-vdW, where no growth is given, Mo starts to deposit within 200 more cycles, though perhaps not as the pure film. A functional was run so long at one temperature at most, so growth may start late at others too. Such swings need the model's uniform layer, and may not be real. Near or below the simulated amounts of Br*, DFT's layers rebuild the face or react, so their saturation is unsure, and a real face may go on reacting."}, {"member": "Si3H8", "note": "None up to 923 K in RPBE. How much of it would form wasn't calculated. The model keeps such atoms on top, for another dose to remove, so a real film may be less pure, or that solid. Any metal from the precursor by itself grows at this compound face's rates, though it would soon cover the face, so such growth may be false. MoBr3 leaves as fast as its vapour pressure in the model allows at 400 °C in r²SCAN+rVV10. That rate is an upper bound, and the pressure can be several powers of ten off, so any etching, onset or end of growth there is unsure. At 75 °C in optB88-vdW, where no growth is given, Mo starts to deposit within 200 more cycles, though perhaps not as the pure film. A functional was run so long at one temperature at most, so growth may start late at others too. Such swings need the model's uniform layer, and may not be real. Up to 400 °C the film is etched as MoBr3 in only some functionals (375 to 400 °C in RPBE), so that may be their error. At 375 °C that gas's vapour pressure is about 1e-4 Pa in rev-vdW-DF2, 1e-6 Pa in r²SCAN+rVV10, 1e-5 Pa in optB88-vdW and 1e7 Pa in RPBE. Near or below the simulated amounts of Br*, DFT's layers rebuild the face or react, so their saturation is unsure, and a real face may go on reacting."}, {"member": "SiCl4 and then H2", "note": "None up to 923 K in rev-vdW-DF2, r²SCAN+rVV10, optB88-vdW and RPBE. Any metal from the precursor by itself grows at this compound face's rates, though it would soon cover the face, so such growth may be false. MoBr3 leaves as fast as its vapour pressure in the model allows at 400 °C in r²SCAN+rVV10. That rate is an upper bound, and the pressure can be several powers of ten off, so any etching, onset or end of growth there is unsure. Up to 400 °C the film is etched as MoBr3 in only some functionals (400 °C in RPBE), so that may be their error. At 400 °C that gas's vapour pressure is about 1e-4 Pa in rev-vdW-DF2, 1e-5 Pa in r²SCAN+rVV10, 1e-4 Pa in optB88-vdW and 1e8 Pa in RPBE. Near or below the simulated amounts of Br*, DFT's layers rebuild the face or react, so their saturation is unsure, and a real face may go on reacting."}, {"member": "SiH2I2", "note": "None up to 923 K in RPBE. With shared crowding, 698 K. At 375 °C rev-vdW-DF2 favours solid MoBr2 after MoBr4, by 0.08 eV an atom. The model keeps such atoms on top, for another dose to remove, so a real film may be less pure, or that solid. Any metal from the precursor by itself grows at this compound face's rates, though it would soon cover the face, so such growth may be false. MoBr3 leaves as fast as its vapour pressure in the model allows at 400 °C in r²SCAN+rVV10. That rate is an upper bound, and the pressure can be several powers of ten off, so any etching, onset or end of growth there is unsure. Up to 400 °C the film is etched as MoBr3 in only some functionals (375 to 400 °C in RPBE), so that may be their error. At 375 °C that gas's vapour pressure is about 1e-4 Pa in rev-vdW-DF2, 1e-6 Pa in r²SCAN+rVV10, 1e-5 Pa in optB88-vdW and 1e7 Pa in RPBE. In rev-vdW-DF2 at 275 to 400 °C a dose converts or removes nearly all of the main solid in the one layer within reach, so with a deeper reach it might go on. Near or below the simulated amounts of Br* and I*, DFT's layers rebuild the face or react, so their saturation is unsure, and a real face may go on reacting.", "r²SCAN+rVV10": 648.0}, {"member": "SiH3CH3", "note": "None up to 923 K in RPBE. How much of it would form wasn't calculated. At 325 °C rev-vdW-DF2 favours solid MoBr2 after MoBr4, by 0.11 eV an atom; and C after SiH3CH3, by 0.22 eV an atom. The model keeps such atoms on top, for another dose to remove, so a real film may be less pure, or that solid. Any metal from the precursor by itself grows at this compound face's rates, though it would soon cover the face, so such growth may be false. MoBr3 leaves as fast as its vapour pressure in the model allows at 400 °C in r²SCAN+rVV10. That rate is an upper bound, and the pressure can be several powers of ten off, so any etching, onset or end of growth there is unsure. Up to 400 °C the film is etched as MoBr3 in only some functionals (375 to 400 °C in RPBE), so that may be their error. At 375 °C that gas's vapour pressure is about 1e-4 Pa in rev-vdW-DF2, 1e-6 Pa in r²SCAN+rVV10, 1e-5 Pa in optB88-vdW and 1e7 Pa in RPBE. Near or below the simulated amounts of Br*, DFT's layers rebuild the face or react, so their saturation is unsure, and a real face may go on reacting."}, {"member": "SiH3Cl", "note": "None up to 923 K in RPBE. At 350 °C rev-vdW-DF2 favours solid MoBr2 after MoBr4, by 0.09 eV an atom. The model keeps such atoms on top, for another dose to remove, so a real film may be less pure, or that solid. Any metal from the precursor by itself grows at this compound face's rates, though it would soon cover the face, so such growth may be false. MoBr3 leaves as fast as its vapour pressure in the model allows at 400 °C in r²SCAN+rVV10. That rate is an upper bound, and the pressure can be several powers of ten off, so any etching, onset or end of growth there is unsure. Near or below the simulated amounts of Br* and Cl*, DFT's layers rebuild the face or react, so their saturation is unsure, and a real face may go on reacting.", "rev-vdW-DF2": 573.0, "optB88-vdW": 573.0}, {"member": "SiH3N(CH3)2", "note": "None up to 923 K in rev-vdW-DF2, r²SCAN+rVV10, optB88-vdW and RPBE. How much of it would form wasn't calculated. Any metal from the precursor by itself grows at this compound face's rates, though it would soon cover the face, so such growth may be false. MoBr3 leaves as fast as its vapour pressure in the model allows at 400 °C in r²SCAN+rVV10. That rate is an upper bound, and the pressure can be several powers of ten off, so any etching, onset or end of growth there is unsure. At 400 °C in r²SCAN+rVV10 the cycles don't settle, but swing, and their mean is given. Such swings need the model's uniform layer, and may not be real. Up to 400 °C the film is etched as MoBr3 in only some functionals (375 to 400 °C in RPBE), so that may be their error. At 375 °C that gas's vapour pressure is about 1e-4 Pa in rev-vdW-DF2, 1e-6 Pa in r²SCAN+rVV10, 1e-5 Pa in optB88-vdW and 1e7 Pa in RPBE. In rev-vdW-DF2 at 175 to 200 °C a dose converts or removes nearly all of the main solid in the one layer within reach, so with a deeper reach it might go on. Near or below the simulated amounts of Br* and N*, DFT's layers rebuild the face or react, so their saturation is unsure, and a real face may go on reacting."}, {"member": "SiH4", "note": "With shared crowding, 573 K. The model keeps such atoms on top, for another dose to remove, so a real film may be less pure, or that solid. Any metal from the precursor by itself grows at this compound face's rates, though it would soon cover the face, so such growth may be false. MoBr3 leaves as fast as its vapour pressure in the model allows at 400 °C in r²SCAN+rVV10. That rate is an upper bound, and the pressure can be several powers of ten off, so any etching, onset or end of growth there is unsure. At 75 °C in optB88-vdW, where no growth is given, Mo starts to deposit within 200 more cycles, though perhaps not as the pure film. A functional was run so long at one temperature at most, so growth may start late at others too. Such swings need the model's uniform layer, and may not be real. Near or below the simulated amounts of Br*, DFT's layers rebuild the face or react, so their saturation is unsure, and a real face may go on reacting.", "RPBE": 648.0}, {"member": "SiH4 and then H2", "note": "With shared crowding, 573 K. The model keeps such atoms on top, for another dose to remove, so a real film may be less pure, or that solid. Any metal from the precursor by itself grows at this compound face's rates, though it would soon cover the face, so such growth may be false. MoBr3 leaves as fast as its vapour pressure in the model allows at 400 °C in r²SCAN+rVV10. That rate is an upper bound, and the pressure can be several powers of ten off, so any etching, onset or end of growth there is unsure. At 75 °C in optB88-vdW, where no growth is given, Mo starts to deposit within 200 more cycles, though perhaps not as the pure film. A functional was run so long at one temperature at most, so growth may start late at others too. Such swings need the model's uniform layer, and may not be real. Near or below the simulated amounts of Br*, DFT's layers rebuild the face or react, so their saturation is unsure, and a real face may go on reacting.", "optB88-vdW": 498.0, "RPBE": 648.0}, {"member": "SiHCl3 and then H2", "note": "None up to 923 K in rev-vdW-DF2, r²SCAN+rVV10, optB88-vdW and RPBE. Any metal from the precursor by itself grows at this compound face's rates, though it would soon cover the face, so such growth may be false. MoBr3 leaves as fast as its vapour pressure in the model allows at 400 °C in r²SCAN+rVV10. That rate is an upper bound, and the pressure can be several powers of ten off, so any etching, onset or end of growth there is unsure. Up to 400 °C the film is etched as MoBr3 in only some functionals (400 °C in RPBE), so that may be their error. At 400 °C that gas's vapour pressure is about 1e-4 Pa in rev-vdW-DF2, 1e-5 Pa in r²SCAN+rVV10, 1e-4 Pa in optB88-vdW and 1e8 Pa in RPBE. In rev-vdW-DF2 at 375 to 400 °C a dose converts or removes nearly all of the main solid in the one layer within reach, so with a deeper reach it might go on. Near or below the simulated amounts of Br* and Cl*, DFT's layers rebuild the face or react, so their saturation is unsure, and a real face may go on reacting."}]}, {"quantity": "the width of the film's window of self-limited growth up to 400 °C, in K (25 for each temperature in it)", "methods_and_checks": ["Our own mean-field simulations of thermal ALD on one face of the film, every 25 °C from 50 to 650 °C, with rate constants from plane-wave DFT: rev-vdW-DF2's structures and vibrations, and each functional's single points. The model has only the film's own surface and buries free carbon only where a quantity says so, so it can miss the decomposition that ends a real window. It assumes that by-products never return, so that an uphill cycle can run, that a dose of Si or B limits itself, and that just one layer of a compound film can react in a cycle, and mixes freely. It also assumes that H and a co-reactant's own species don't crowd the precursor's, though in DFT's layers they do. Many windows rest on that, so a note gives rev-vdW-DF2's value with shared crowding where it differs. Each cycle has its own list of steps, whose choice can change a carbon-bearing precursor's growth hundreds of times, and decide whether there is any. A full layer can jam, since a step's products need their whole size in it, which can give a false lack of growth. Growth can be very sensitive to those sizes: making one residue 7% smaller cut one cycle's a hundredfold, and giving fragments that differ only in H their own sizes, in place of one, moved some onsets by over 200 K, in several functionals alike. Growth counts as the film's where it's near its composition, the precursor doesn't go on depositing with its residues, and no one foreign solid stays favoured, with over one atom a nm² of its foreign elements on the face, through all the doses (in unlimited growth, the precursor's) of the last cycle, or of most of the last ones where they swing. One usually is after some dose, so a real film may be impure. Growth doesn't count as self-limited where a longer dose of the precursor, or of a co-reactant with Al or Zn, was found to raise the deposit steeply, to several layers. All four functionals put every checked deposition from a halide, a carbonyl or RuO4 too far uphill, by about half of its enthalpy's mean size, so a lack of growth, or etching, may be false even where they agree. This model missed our pass mark against published processes (70% of each outcome right, and temperatures within 50 K, better than guessing their median and 75% in order). So did an earlier version, whose cases guided its changes. It ran at its own doses, on flat faces, and is fitted to no case, but wasn't built blind to any. Growth counted, self-limited or not, at any temperature that the paper tried, unless one foreign solid stayed favoured. The figures are rev-vdW-DF2's. Its new cases are too few for a pass. Of 6 processes that grew the metal, it grew it in 3, but all of those are just old cases with one more dose. In 6 that grew an oxide or a nitride, it grew no metal, but nothing else either. For 7 precursors, its temperatures of decomposition were a mean 219 K from the published ones (42% of the absolute temperature; +162 K with its sign), or 120 K (23%; +40 K) if their carbon can become graphite, against 85 K for guessing their median. Many of the published ones are only upper bounds, and one is disputed. On the old cases, which are no test of the changes, it grew the metal in 19 of the 24 that did (RPBE in 4, and rev-vdW-DF2 in 2 if every adsorbate crowds every other), and wrongly in 3 of the 11 that didn't. It was off by 78 K (16%; +58 K) in 18 lowest reported temperatures of growth, against 47 K for guessing, and by 267 K (50%; +255 K) in 8 of decomposition, or 126 K (24%; +37 K) with graphite, against 86 K. Temperatures outside 50 to 650 °C count as those ends, and without graphite 9 of the 15 precursors didn't decompose below 650 °C. Most of the processes that grew the metal burn the ligands of Ru, Rh or Ir, and none confirms the model's growth from a chloride, or of a silicide or an aluminide. The model also missed our pass mark on published processes for Co, Cu, Ni, Pt, W and four nitrides, with no silicide or aluminide among them. They were listed beforehand, but the model was then changed after runs on closely related cycles, and a few weren't calculated. In rev-vdW-DF2 it grew the metal in 13 of 15 that did (7 if every adsorbate crowds every other, and 4 in RPBE), though two of those were only a Cu precursor's own decomposition. The count stayed at 13 until more of nitrogen's steps were added, which made it 14, but that came after these results had been seen, so the gain is no test. It grew the metal in just 2 of 12 more that had been set aside as poorer tests. It grew a conducting nitride in 2 of 10 that did, and only from 450 °C. Of 28 that gave an oxide, another nitride or nothing, it wrongly grew the conductor in 11 (4 with that crowding), and nothing in 14. With O₂ or O₃ as the only co-reactant, all 12 processes of Co, Cu, Ni and W really gave oxides, but it gave the metal in 7. It was off by a mean 122 K (23% of the absolute temperature; +89 K with its sign) in 11 lowest reported temperatures of growth, most of all on the nitrides, against 79 K for guessing their median. In 11 temperatures of decomposition, many only bounds and none on Cu or Ni, it was off by 264 K (51%; +264 K), or 135 K (26%; +84 K) with graphite, against 66 K. Those figures count as 650 °C the 2 that didn't grow below that, and the 7 that didn't decompose (1 with graphite)."], "members": [{"member": "Si2Cl6 and then H2", "note": "Any metal from the precursor by itself grows at this compound face's rates, though it would soon cover the face, so such growth may be false. MoBr3 leaves as fast as its vapour pressure in the model allows at 400 °C in r²SCAN+rVV10. That rate is an upper bound, and the pressure can be several powers of ten off, so any etching, onset or end of growth there is unsure. Up to 400 °C the film is etched as MoBr3 in only some functionals (400 °C in RPBE), so that may be their error. At 400 °C that gas's vapour pressure is about 1e-4 Pa in rev-vdW-DF2, 1e-5 Pa in r²SCAN+rVV10, 1e-4 Pa in optB88-vdW and 1e8 Pa in RPBE. Near or below the simulated amounts of Br*, DFT's layers rebuild the face or react, so their saturation is unsure, and a real face may go on reacting.", "rev-vdW-DF2": 0.0, "r²SCAN+rVV10": 0.0, "optB88-vdW": 0.0, "RPBE": 0.0}, {"member": "Si2H6", "note": "With shared crowding, 125 K. The model keeps such atoms on top, for another dose to remove, so a real film may be less pure, or that solid. Any metal from the precursor by itself grows at this compound face's rates, though it would soon cover the face, so such growth may be false. MoBr3 leaves as fast as its vapour pressure in the model allows at 400 °C in r²SCAN+rVV10. That rate is an upper bound, and the pressure can be several powers of ten off, so any etching, onset or end of growth there is unsure. At 75 °C in optB88-vdW, where no growth is given, Mo starts to deposit within 200 more cycles, though perhaps not as the pure film. A functional was run so long at one temperature at most, so growth may start late at others too. Such swings need the model's uniform layer, and may not be real. Near or below the simulated amounts of Br*, DFT's layers rebuild the face or react, so their saturation is unsure, and a real face may go on reacting.", "RPBE": 0.0}, {"member": "Si3H8", "note": "The model keeps such atoms on top, for another dose to remove, so a real film may be less pure, or that solid. Any metal from the precursor by itself grows at this compound face's rates, though it would soon cover the face, so such growth may be false. MoBr3 leaves as fast as its vapour pressure in the model allows at 400 °C in r²SCAN+rVV10. That rate is an upper bound, and the pressure can be several powers of ten off, so any etching, onset or end of growth there is unsure. At 75 °C in optB88-vdW, where no growth is given, Mo starts to deposit within 200 more cycles, though perhaps not as the pure film. A functional was run so long at one temperature at most, so growth may start late at others too. Such swings need the model's uniform layer, and may not be real. Up to 400 °C the film is etched as MoBr3 in only some functionals (375 to 400 °C in RPBE), so that may be their error. At 375 °C that gas's vapour pressure is about 1e-4 Pa in rev-vdW-DF2, 1e-6 Pa in r²SCAN+rVV10, 1e-5 Pa in optB88-vdW and 1e7 Pa in RPBE. Near or below the simulated amounts of Br*, DFT's layers rebuild the face or react, so their saturation is unsure, and a real face may go on reacting.", "RPBE": 0.0}, {"member": "SiCl4 and then H2", "note": "Any metal from the precursor by itself grows at this compound face's rates, though it would soon cover the face, so such growth may be false. MoBr3 leaves as fast as its vapour pressure in the model allows at 400 °C in r²SCAN+rVV10. That rate is an upper bound, and the pressure can be several powers of ten off, so any etching, onset or end of growth there is unsure. Up to 400 °C the film is etched as MoBr3 in only some functionals (400 °C in RPBE), so that may be their error. At 400 °C that gas's vapour pressure is about 1e-4 Pa in rev-vdW-DF2, 1e-5 Pa in r²SCAN+rVV10, 1e-4 Pa in optB88-vdW and 1e8 Pa in RPBE. Near or below the simulated amounts of Br*, DFT's layers rebuild the face or react, so their saturation is unsure, and a real face may go on reacting.", "rev-vdW-DF2": 0.0, "r²SCAN+rVV10": 0.0, "optB88-vdW": 0.0, "RPBE": 0.0}, {"member": "SiH2I2", "note": "With shared crowding, 0 K. At 375 °C rev-vdW-DF2 favours solid MoBr2 after MoBr4, by 0.08 eV an atom. The model keeps such atoms on top, for another dose to remove, so a real film may be less pure, or that solid. Any metal from the precursor by itself grows at this compound face's rates, though it would soon cover the face, so such growth may be false. MoBr3 leaves as fast as its vapour pressure in the model allows at 400 °C in r²SCAN+rVV10. That rate is an upper bound, and the pressure can be several powers of ten off, so any etching, onset or end of growth there is unsure. Up to 400 °C the film is etched as MoBr3 in only some functionals (375 to 400 °C in RPBE), so that may be their error. At 375 °C that gas's vapour pressure is about 1e-4 Pa in rev-vdW-DF2, 1e-6 Pa in r²SCAN+rVV10, 1e-5 Pa in optB88-vdW and 1e7 Pa in RPBE. In rev-vdW-DF2 at 275 to 400 °C a dose converts or removes nearly all of the main solid in the one layer within reach, so with a deeper reach it might go on. Near or below the simulated amounts of Br* and I*, DFT's layers rebuild the face or react, so their saturation is unsure, and a real face may go on reacting.", "r²SCAN+rVV10": 50.0, "RPBE": 0.0}, {"member": "SiH3CH3", "note": "At 325 °C rev-vdW-DF2 favours solid MoBr2 after MoBr4, by 0.11 eV an atom; and C after SiH3CH3, by 0.22 eV an atom. The model keeps such atoms on top, for another dose to remove, so a real film may be less pure, or that solid. Any metal from the precursor by itself grows at this compound face's rates, though it would soon cover the face, so such growth may be false. MoBr3 leaves as fast as its vapour pressure in the model allows at 400 °C in r²SCAN+rVV10. That rate is an upper bound, and the pressure can be several powers of ten off, so any etching, onset or end of growth there is unsure. Up to 400 °C the film is etched as MoBr3 in only some functionals (375 to 400 °C in RPBE), so that may be their error. At 375 °C that gas's vapour pressure is about 1e-4 Pa in rev-vdW-DF2, 1e-6 Pa in r²SCAN+rVV10, 1e-5 Pa in optB88-vdW and 1e7 Pa in RPBE. Near or below the simulated amounts of Br*, DFT's layers rebuild the face or react, so their saturation is unsure, and a real face may go on reacting.", "RPBE": 0.0}, {"member": "SiH3Cl", "note": "At 350 °C rev-vdW-DF2 favours solid MoBr2 after MoBr4, by 0.09 eV an atom. The model keeps such atoms on top, for another dose to remove, so a real film may be less pure, or that solid. Any metal from the precursor by itself grows at this compound face's rates, though it would soon cover the face, so such growth may be false. MoBr3 leaves as fast as its vapour pressure in the model allows at 400 °C in r²SCAN+rVV10. That rate is an upper bound, and the pressure can be several powers of ten off, so any etching, onset or end of growth there is unsure. Near or below the simulated amounts of Br* and Cl*, DFT's layers rebuild the face or react, so their saturation is unsure, and a real face may go on reacting.", "rev-vdW-DF2": 125.0, "optB88-vdW": 125.0, "RPBE": 0.0}, {"member": "SiH3N(CH3)2", "note": "Any metal from the precursor by itself grows at this compound face's rates, though it would soon cover the face, so such growth may be false. MoBr3 leaves as fast as its vapour pressure in the model allows at 400 °C in r²SCAN+rVV10. That rate is an upper bound, and the pressure can be several powers of ten off, so any etching, onset or end of growth there is unsure. At 400 °C in r²SCAN+rVV10 the cycles don't settle, but swing, and their mean is given. Such swings need the model's uniform layer, and may not be real. Up to 400 °C the film is etched as MoBr3 in only some functionals (375 to 400 °C in RPBE), so that may be their error. At 375 °C that gas's vapour pressure is about 1e-4 Pa in rev-vdW-DF2, 1e-6 Pa in r²SCAN+rVV10, 1e-5 Pa in optB88-vdW and 1e7 Pa in RPBE. In rev-vdW-DF2 at 175 to 200 °C a dose converts or removes nearly all of the main solid in the one layer within reach, so with a deeper reach it might go on. Near or below the simulated amounts of Br* and N*, DFT's layers rebuild the face or react, so their saturation is unsure, and a real face may go on reacting.", "rev-vdW-DF2": 0.0, "r²SCAN+rVV10": 0.0, "optB88-vdW": 0.0, "RPBE": 0.0}, {"member": "SiH4", "note": "With shared crowding, 125 K. The model keeps such atoms on top, for another dose to remove, so a real film may be less pure, or that solid. Any metal from the precursor by itself grows at this compound face's rates, though it would soon cover the face, so such growth may be false. MoBr3 leaves as fast as its vapour pressure in the model allows at 400 °C in r²SCAN+rVV10. That rate is an upper bound, and the pressure can be several powers of ten off, so any etching, onset or end of growth there is unsure. At 75 °C in optB88-vdW, where no growth is given, Mo starts to deposit within 200 more cycles, though perhaps not as the pure film. A functional was run so long at one temperature at most, so growth may start late at others too. Such swings need the model's uniform layer, and may not be real. Near or below the simulated amounts of Br*, DFT's layers rebuild the face or react, so their saturation is unsure, and a real face may go on reacting.", "RPBE": 50.0}, {"member": "SiH4 and then H2", "note": "With shared crowding, 125 K. The model keeps such atoms on top, for another dose to remove, so a real film may be less pure, or that solid. Any metal from the precursor by itself grows at this compound face's rates, though it would soon cover the face, so such growth may be false. MoBr3 leaves as fast as its vapour pressure in the model allows at 400 °C in r²SCAN+rVV10. That rate is an upper bound, and the pressure can be several powers of ten off, so any etching, onset or end of growth there is unsure. At 75 °C in optB88-vdW, where no growth is given, Mo starts to deposit within 200 more cycles, though perhaps not as the pure film. A functional was run so long at one temperature at most, so growth may start late at others too. Such swings need the model's uniform layer, and may not be real. Near or below the simulated amounts of Br*, DFT's layers rebuild the face or react, so their saturation is unsure, and a real face may go on reacting.", "optB88-vdW": 200.0, "RPBE": 50.0}, {"member": "SiHCl3 and then H2", "note": "Any metal from the precursor by itself grows at this compound face's rates, though it would soon cover the face, so such growth may be false. MoBr3 leaves as fast as its vapour pressure in the model allows at 400 °C in r²SCAN+rVV10. That rate is an upper bound, and the pressure can be several powers of ten off, so any etching, onset or end of growth there is unsure. Up to 400 °C the film is etched as MoBr3 in only some functionals (400 °C in RPBE), so that may be their error. At 400 °C that gas's vapour pressure is about 1e-4 Pa in rev-vdW-DF2, 1e-5 Pa in r²SCAN+rVV10, 1e-4 Pa in optB88-vdW and 1e8 Pa in RPBE. In rev-vdW-DF2 at 375 to 400 °C a dose converts or removes nearly all of the main solid in the one layer within reach, so with a deeper reach it might go on. Near or below the simulated amounts of Br* and Cl*, DFT's layers rebuild the face or react, so their saturation is unsure, and a real face may go on reacting.", "rev-vdW-DF2": 0.0, "r²SCAN+rVV10": 0.0, "optB88-vdW": 0.0, "RPBE": 0.0}]}]}